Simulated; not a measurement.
{"formula": "Tl4Ru2OCl10", "space_group": "I4/mmm", "property": "Bader charges", "method": {"name": "r²SCAN+rVV10, with Bader's analysis of the density", "program": "our DFT code", "known_error": "In our tests on over 100 crystals, our DFT code's and VASP's mean charges of an element differed by 0.01 e in the median, and by about 0.3 e at most, in perchlorates, where our DFT code's match a calculation with all the electrons."}, "notes": ["A Bader charge is not an oxidation state: in a salt it's usually smaller, and in an alloy it also counts how the atoms share the space.", "Our own script averages the atoms' charges, and gives any maximum of the density on a bond between two like atoms of a non-metal or metalloid to those atoms.", "The values leave out spin–orbit coupling.", "The remaining notes are on the crystal's structure and ground state.", "Without a U, the gap in r²SCAN+rVV10 of a compound with moments on an open d shell can be several times too narrow.", "The magnetic orders were compared without spin–orbit coupling, which is strong on Ru, and can change which is lowest.", "r²SCAN+rVV10 can choose the wrong magnetic order, or give one to a crystal that really has none."], "caution": "The crystal's structure or ground state is in some doubt; see the notes after the results.", "structure": {"cell": {"a": 7.131, "c": 16.919}, "sites": [["Tl", "4c", 0, 0.5, 0], ["Tl", "4d", 0, 0.5, 0.25], ["Ru", "4e", 0, 0, 0.1081], ["O", "2a", 0, 0, 0], ["Cl", "4e", 0, 0, 0.2451], ["Cl", "16m", 0.2351, 0.2351, 0.1156]], "relaxed_in": "r²SCAN+rVV10", "starting_structure": "a guess, made by putting other elements into another crystal's structure, and relaxing or resizing it with learned potentials"}, "values": {"mean_charges_e": {"Tl": 0.78, "Ru": 1.51, "O": -0.81, "Cl": -0.53}, "mean_basin_volumes_Å3": {"Tl": 28.6, "Ru": 12.1, "O": 12.1, "Cl": 26.8}}, "ground_state": {"method": "r²SCAN+rVV10", "program": "our DFT code", "energy_above_hull_meV_per_atom": 0, "magnetic_order": "antiferromagnetic"}, "notes_on_the_results": {"notes": ["The basins leave out 3% of the cell, where the density is under 0.001 electrons per bohr³.", "The remaining notes are on the crystal's structure and ground state.", "The ground state's band edges weren't searched for again with spin–orbit coupling, so its gap with that may be too wide."]}, "run_times": {"this_property": ["Our DFT code, r²SCAN+rVV10 single point with Bader charges (34 atoms, 48 k-points, spin-polarised): 1.9 min on 16 vCPUs (Intel Xeon)."]}}